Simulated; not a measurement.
{"formula": "CaV2Al20", "space_group": "Fd-3m", "property": "plasma frequency and Fermi velocity", "method": {"name": "r²SCAN", "program": "The DFT code and BoltzTraP2 26.3.1", "known_error": "In our tests on 28 metals, its plasma frequencies missed the measured ones by 13% in the median and were mostly too high, most of all in the magnets Fe and FeSn, at 1.7 and 2.6 times the measured."}, "notes": ["BoltzTraP2 interpolated the bands from 511 irreducible k-points. The sums over the Fermi surface are at 300 K, without spin–orbit coupling. The plasma frequency is Drude's, unscreened. All electrons are taken to have one mean free path λ, which isn't calculated. Correlations that make electrons heavier are left out."], "values": {"plasma_frequency_eV": 2.71, "rms_fermi_velocity_1e5_m_per_s": 3.83, "resistivity_times_mean_free_path_1e-16_ohm_m2": 28.5}, "structure": {"origin_choice": 2, "cell": {"a": 14.428}, "sites": [["Ca", "8a", 0.125, 0.125, 0.125], ["V", "16d", 0.5, 0.5, 0.5], ["Al", "16c", 0, 0, 0], ["Al", "48f", 0.4862, 0.125, 0.125], ["Al", "96g", 0.059, 0.059, 0.3254]], "relaxed_in": "r²SCAN", "starting_structure": "a guess, made by putting other elements into another crystal's structure, and relaxing or resizing it with learned potentials"}, "ground_state": {"method": "r²SCAN", "program": "dft", "energy_above_hull_meV_per_atom": 0, "magnetic_order": "none"}, "notes_on_the_results": {"notes": ["On their own k-mesh, these sums have 0.31 states per eV and atom at the Fermi level."]}, "run_times": {"this_property": ["r²SCAN single point with band energies, 11 runs (46 atoms, 4×4×4 k-mesh): from 14 s (bands at 20 k-points) to 80 s (bands at 320 k-points) on 16 vCPUs (AMD EPYC), summing to 9.5 min.", "BoltzTraP2, band interpolation and Boltzmann transport, 6 runs (46 atoms, 12 bands): from 3 s (10 irreducible k-points) to 9 s (511 irreducible k-points) on 4 vCPUs (Intel Xeon), summing to 26 s.", "Together these used 2.6 vCPU-hours."]}}